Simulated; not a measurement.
{"film": "amorphous In–Ga–Zn oxide (In:Ga:Zn = 1:2:1)", "defect": "an oxygen vacancy", "series": "Oxygen vacancies in amorphous In–Ga–Zn oxide (In:Ga:Zn = 1:2:1), from site to site", "method": "Plane-wave PAW DFT in our DFT code, at the one k-point (¼, ¼, ¼) and at the film's own fixed lattice. r²SCAN found the structures, with the middle of a smooth cutoff at 330 eV in the searches and then at 540 eV. HSE06, DD-PBE0 and HISS are single points at those structures, at 510 eV. DD-PBE0 has 1/ε∞ = 0.287 of exact exchange, by the film's calculated ε∞, and HISS is a double range-separated hybrid. An even number of electrons was relaxed without spin, and then tested for a lower magnetic state in r²SCAN, but in the hybrids only at saddles with a narrow gap. \"HSE06, relaxed\" is no single point, but has each structure converged again in HSE06. At each charge DFT relaxed starting structures about the site, and for a full shell that stayed there a learned potential proposed more. The lowest form at the site was taken, which needn't be the lowest in the cell. Where hops were searched, it then settled, step by step, into any lower minimum that it reaches with its electrons kept, either over less than 0.2 eV or, if that minimum is no hop away, by a way no higher than its lowest hop. Values are for the settled form unless they say otherwise. A vacancy lies at that O site of the perfect film which is left over when all O are matched to those by the least movement, so it can move while trapped electrons stay on some of the same metals. An ionised one often settles at another site, and its main level then includes that move. Annealing, which wasn't done, would let an ionised one find lower sites and the glass close up further about it, and so raise its levels. A hop moves an O or H by over 1.5 Å to another site, or changes what an H is bonded to. It keeps any trapped electrons at every minimum and saddle on its way, and in r²SCAN has a barrier back of at least 0.15 eV. Its barrier is r²SCAN's highest saddle over the start, with no zero-point energy or correction for images. Where it has several, those within 0.1 eV of that one were tested too, and some lower ones, as where its prefactor is large. Its rate adds the waiting time over any of them that lengthens the wait by a quarter or more in some method. An untested one may still be the slowest. A rate is along that one way, and counts no time in any minimum but the start. A hop's end may fall further. A single hop may be undone, so these aren't the activation energies of diffusion. Climbing-image nudged elastic bands (NEBs) ran towards the likeliest neighbouring minima. A saddle was sought at each hump, and any that converged was relaxed down both sides, until saddles, or NEBs with no hump, joined the two ends, or a few rounds had run. The lowest hops found are given, with each sort of end in turn. Rates are from harmonic transition-state theory with quantum modes and no thermal expansion, times Skodje and Truhlar's tunnelling factor for a parabolic barrier. A prefactor is one saddle's rate divided by exp(−barrier/kT), so it includes the zero-point energy, which the barrier leaves out. Every method's rate has r²SCAN's prefactor, in which any other mode within 15 cm⁻¹ of zero counts as 15. The modes are the whole cell's, at the lower cutoff. Structures and charges are r²SCAN's. In, Ga and Zn count as bonded to O within 2.65, 2.35 and 2.5 Å, and to H within 2.45, 2.2 and 2.25. A bond to O is broken or made if it passes that by 0.15 Å on both sides. Coordinates are in Å from the O, the vacant site, the H or the middle of two H.", "film's_making": "The film is modelled by 8 cubic, periodic and stoichiometric cells of 171 atoms, with no surface and no hydrogen of their own. A learned potential cooled each from a melt, at 10 K/ps from 1,900 to 700 K, at no pressure. r²SCAN relaxed the cells to zero pressure, though a cube keeps a shear stress of about 1 GPa, and aged them: it put a vacancy (neutral, and +2) or a proton at each O, or a hydride beside each metal atom, relaxed, undid that and relaxed again, and kept any form that was over 0.04 eV lower with no O–O or metal–metal bond. A wider search can still find lower ones. A sputtered or ALD film isn't made so, and its structure may differ.", "known_errors": "At 34 sites r²SCAN's search was repeated with twice the effort and another seed. Of their 50 lowest barriers, 37 stayed within 0.05 eV. The rest moved by a median of 24%, and three several-fold, mostly as the defect began in another form. At the full cutoff and with opposite finite differences, 12 hops' r²SCAN prefactors moved by 0.08 of a decade (root mean square; 20%), but the harmonic approximation itself wasn't tested. Converged again in cells eight times as large, in r²SCAN at the lower cutoff, 61 barriers moved by 0.10 eV (root mean square; 12% of their mean), and most where the defect rearranges the film widely. Nine more had saddles whose filled level lay over r²SCAN's conduction edge or within 0.3 eV of it, and at least four of those ionised. Even with their electrons kept at the defect, the nine fell by 25% on average (17% in HSE06 at those structures), and two by over 75%. At the same structures, 31 r²SCAN barriers differed in VASP by 0.05 eV (root mean square; 6%). Against the RPA at the same structures, 36 barriers of defects with H were on average 12% lower in r²SCAN, and 7 to 8% in HSE06 and DD-PBE0, while HISS's scattered by 12%. For 24 of bare vacancies, the root mean square difference was 5% in HSE06 and DD-PBE0, 10% in r²SCAN and 14% in HISS. ", "lab_check": "We found no measured barrier or rate that is known to be this defect's, so these values are unchecked. Models of films' anneals and transistors' drift that were built on like calculations have missed their tests against measurements.", "cell": {"atoms": "In18 Ga36 Zn18 O99", "side_Å": 12.93, "film's_density_g/cm³": 5.66}, "site": "cell 8, site 122 (InGa2), an O that was chosen at random, apart from its cell's others", "charges": [{"charge": "+2", "start": {"vacant_O_site_in_the_perfect_film": {"its_metals_(and_how_many_O_each_has)": "Ga at 1.83 Å (5 O), Ga at 1.89 Å (5 O), In at 2.24 Å (6 O)", "Bader_charge_e": -1.32, "electron's_potential_energy_over_the_mean_at_O_eV": 0.09}}, "search": "12 relaxations at neighbouring places, 18 NEBs and 21 saddles", "hops": [{"hop": "the vacancy moves", "saddles_on_the_way": 1, "film's_change": {"furthest_move": "O by 2.18 Å", "move_over_0.5_Å": "4 O, 2 In and 1 Ga", "bonds_broken": "2 In–O and 2 Ga–O", "bonds_made": "5 In–O and 2 Ga–O"}, "saddle": {"its_unstable_mode_moves_most": "O", "moving_O's_metals": "Ga at 1.79 Å (4 O), In at 2.11 Å (5 O)", "atoms_within_3.5_Å_of_the_moving_O_xyz": "O 0.00 0.00 0.00; Ga 0.42 -1.69 0.40; In -1.85 0.89 0.50; Ga -1.42 -0.98 -1.86; O -0.09 -2.23 -1.32; O -1.34 0.66 2.44; O -1.03 2.64 -0.43; O -2.58 0.46 -1.36; Ga 2.63 1.45 0.30; O -0.37 -2.28 2.10; O 0.73 1.34 -2.74; O 2.99 0.17 -1.17; Ga 0.47 2.80 -1.60; O 1.81 -2.75 0.91", "imaginary_wavenumber_cm⁻¹": 151}, "end": {"metals_about_the_emptied_site": "InGa2Zn"}, "end_over_the_start_eV": {"r²SCAN": -1.72, "HSE06": -1.72, "DD-PBE0": -1.73, "HISS": -1.8}, "barrier_eV": {"r²SCAN": 0.29, "HSE06": 0.34, "DD-PBE0": 0.37, "HISS": 0.45}, "barrier's_range_across_methods": {"eV": 0.17, "percent_of_their_mean": 46}, "zero-point_change_eV": -0.03, "rates": {"100 °C": {"prefactor_THz": 6.0, "log10_of_the_rate_per_second": {"r²SCAN": 8.9, "HSE06": 8.2, "DD-PBE0": 7.7, "HISS": 6.7}, "range_in_decades": 2.3}, "250 °C": {"prefactor_THz": 5.2, "log10_of_the_rate_per_second": {"r²SCAN": 10.0, "HSE06": 9.4, "DD-PBE0": 9.1, "HISS": 8.3}, "range_in_decades": 1.6}, "400 °C": {"prefactor_THz": 4.8, "log10_of_the_rate_per_second": {"r²SCAN": 10.5, "HSE06": 10.1, "DD-PBE0": 9.9, "HISS": 9.3}, "range_in_decades": 1.3}}}, {"hop": "the vacancy moves", "saddles_on_the_way": 2, "film's_change": {"furthest_move": "O by 2.61 Å", "move_over_0.5_Å": "4 O and 1 Ga", "bonds_broken": "1 In–O, 3 Ga–O and 1 Zn–O", "bonds_made": "2 Ga–O and 1 Zn–O"}, "saddle": {"its_unstable_mode_moves_most": "O", "moving_O's_metals": "Ga at 1.84 Å (4 O), Ga at 1.88 Å (4 O)", "atoms_within_3.5_Å_of_the_moving_O_xyz": "O 0.00 0.00 0.00; Ga 0.32 1.44 1.10; Ga -0.08 0.13 -1.88; O -1.53 1.31 -1.96; O 2.21 1.41 1.13; O -0.15 2.88 0.05; Ga 2.72 1.06 -0.58; O 2.44 -0.29 -1.72; O -0.23 -1.61 -2.61; Ga -2.15 -1.92 1.11; O -2.30 -2.07 -0.73; O -0.62 -2.80 1.61; Ga -1.73 2.81 -0.87", "imaginary_wavenumber_cm⁻¹": 100}, "end": {"metals_about_the_emptied_site": "InGa2Zn"}, "end_over_the_start_eV": {"r²SCAN": -1.0, "HSE06": -1.08, "DD-PBE0": -1.09, "HISS": -1.23}, "barrier_eV": {"r²SCAN": 0.57, "HSE06": 0.61, "DD-PBE0": 0.62, "HISS": 0.65}, "barrier's_range_across_methods": {"eV": 0.08, "percent_of_their_mean": 13}, "zero-point_change_eV": -0.04, "rates": {"100 °C": {"prefactor_THz": 29.0, "log10_of_the_rate_per_second": {"r²SCAN": 5.8, "HSE06": 5.2, "DD-PBE0": 5.1, "HISS": 4.7}, "range_in_decades": 1.1}, "250 °C": {"prefactor_THz": 27.0, "log10_of_the_rate_per_second": {"r²SCAN": 7.9, "HSE06": 7.5, "DD-PBE0": 7.4, "HISS": 7.2}, "range_in_decades": 0.8}, "400 °C": {"prefactor_THz": 26.0, "log10_of_the_rate_per_second": {"r²SCAN": 9.1, "HSE06": 8.8, "DD-PBE0": 8.8, "HISS": 8.5}, "range_in_decades": 0.6}}}, {"hop": "the vacancy moves", "saddles_on_the_way": 3, "at_the_highest": "a rearrangement on the way", "film's_change": {"furthest_move": "O by 3.28 Å", "move_over_0.5_Å": "8 O, 1 In, 2 Ga and 2 Zn", "bonds_broken": "3 In–O, 1 Ga–O and 2 Zn–O", "bonds_made": "3 In–O, 3 Ga–O and 2 Zn–O"}, "saddle": {"its_unstable_mode_moves_most": "In", "moving_O's_metals": "Ga at 1.76 Å (4 O), Ga at 1.84 Å (5 O)", "atoms_within_3.5_Å_of_the_moving_O_xyz": "O 0.00 0.00 0.00; Ga 1.54 -0.72 0.46; Ga -1.01 0.25 -1.52; O -2.58 0.11 -0.31; O 1.30 0.03 2.28; O -0.36 -1.16 -2.58; O 1.93 -2.02 -0.95; In -0.93 -0.14 2.81; O -1.32 1.71 2.07; O -0.81 1.93 -2.28; Ga -2.72 1.57 0.87", "imaginary_wavenumber_cm⁻¹": 63}, "end": {"metals_about_the_emptied_site": "Ga2Zn"}, "end_over_the_start_eV": {"r²SCAN": -1.0, "HSE06": -1.1, "DD-PBE0": -1.16, "HISS": -1.35}, "barrier_eV": {"r²SCAN": 0.79, "HSE06": 0.9, "DD-PBE0": 0.89, "HISS": 0.92}, "barrier's_range_across_methods": {"eV": 0.14, "percent_of_their_mean": 15}, "zero-point_change_eV": 0.01, "other_saddles_that_slow_it": [{"over_r²SCAN's_highest_eV": {"r²SCAN": -0.02, "HSE06": -0.13, "DD-PBE0": -0.16, "HISS": -0.29}, "imaginary_wavenumber_cm⁻¹": 101, "zero-point_change_eV": 0.07, "prefactor_THz": {"100 °C": 0.055, "250 °C": 0.075, "400 °C": 0.085}}], "rates": {"100 °C": {"prefactor_THz": 0.92, "log10_of_the_rate_per_second": {"r²SCAN": 0.4, "HSE06": -0.3, "DD-PBE0": -0.1, "HISS": -0.5}, "range_in_decades": 0.9}, "250 °C": {"prefactor_THz": 0.98, "log10_of_the_rate_per_second": {"r²SCAN": 3.5, "HSE06": 3.1, "DD-PBE0": 3.3, "HISS": 3.1}, "range_in_decades": 0.4}, "400 °C": {"prefactor_THz": 1.0, "log10_of_the_rate_per_second": {"r²SCAN": 5.2, "HSE06": 4.9, "DD-PBE0": 5.1, "HISS": 5.1}, "range_in_decades": 0.3}}, "notes": ["Its rates count the other saddle given too, while the barrier and the prefactor beside them are those of r²SCAN's highest alone. A height over it is from single points at both saddles, as the search left them, with spin tested only at a narrow gap."]}], "notes": ["At the start, relaxing in HSE06 led to another structure, with a move of 0.5 Å, so that has no value."]}, {"charge": "0", "start": {"vacant_O_site_in_the_perfect_film": {"its_metals_(and_how_many_O_each_has)": "Ga at 1.83 Å (5 O), Ga at 1.89 Å (5 O), In at 2.24 Å (6 O)", "Bader_charge_e": -1.32, "electron's_potential_energy_over_the_mean_at_O_eV": 0.09}, "trapped_electrons": {"of_the_highest_filled_level": "Ga with 3 O has 19% (and gains 0.68 e), Ga with 3 O has 16% (and gains 0.59 e)", "closest_of_those_metals": "Ga–Ga at 2.57 Å, against 3.43 in the perfect film"}}, "search": "13 relaxations at neighbouring places, 21 NEBs and 19 saddles", "ionising": "It can give electrons to the conduction band. In r²SCAN the lowest such way found has its top 0.91 eV over the start. That is only an upper bound, and has no rate, since the band lies well over its true edge at this k-point. That way is lower than any hop that was found at this charge, so in r²SCAN it would probably ionise first.", "hops": [{"hop": "the vacancy moves", "saddles_on_the_way": 3, "film's_change": {"furthest_move": "In by 1.95 Å", "move_over_0.5_Å": "2 In, 12 O, 3 Ga and 3 Zn", "bonds_broken": "2 In–O, 3 Ga–O and 3 Zn–O", "bonds_made": "4 In–O, 5 Ga–O and 3 Zn–O"}, "saddle": {"its_unstable_mode_moves_most": "Ga", "moving_O's_metals": "Ga at 2.01 Å (5 O), In at 2.07 Å (5 O), In at 2.29 Å (6 O)", "atoms_within_3.5_Å_of_the_moving_O_xyz": "O 0.00 0.00 0.00; Ga 0.28 -1.71 -1.01; In -1.76 0.59 -0.93; In 1.11 2.00 0.02; Ga -0.92 -1.57 1.84; O -1.61 -1.47 -1.41; O 1.34 1.28 2.02; O -0.26 -2.72 0.60; O -0.61 2.35 -1.72; Ga 2.96 0.33 -1.26; O -1.02 -0.41 3.28; O 0.32 -1.75 -2.98; O -2.71 -1.72 1.31; O 1.77 -2.90 -0.81", "imaginary_wavenumber_cm⁻¹": 119}, "end": {"trapped_electrons": {"of_the_highest_filled_level": "Ga with 2 O has 45% (and gains 1.11 e)"}, "metals_about_the_emptied_site": "In2Ga"}, "end_over_the_start_eV": {"r²SCAN": 1.27, "HSE06": 1.41, "DD-PBE0": 1.46, "HISS": 1.74, "HSE06, relaxed": 1.41}, "barrier_eV": {"r²SCAN": 1.47, "HSE06": 1.62, "DD-PBE0": 1.68, "HISS": 1.93, "HSE06, relaxed": 1.63}, "barrier's_range_across_methods": {"eV": 0.47, "percent_of_their_mean": 28}, "zero-point_change_eV": -0.03, "rates": {"100 °C": {"prefactor_THz": 2.7, "log10_of_the_rate_per_second": {"r²SCAN": -7.4, "HSE06": -9.4, "DD-PBE0": -10.2, "HISS": -13.7, "HSE06, relaxed": -9.6}, "range_in_decades": 6.3}, "250 °C": {"prefactor_THz": 2.4, "log10_of_the_rate_per_second": {"r²SCAN": -1.8, "HSE06": -3.2, "DD-PBE0": -3.8, "HISS": -6.2, "HSE06, relaxed": -3.3}, "range_in_decades": 4.5}, "400 °C": {"prefactor_THz": 2.2, "log10_of_the_rate_per_second": {"r²SCAN": 1.4, "HSE06": 0.2, "DD-PBE0": -0.2, "HISS": -2.1, "HSE06, relaxed": 0.2}, "range_in_decades": 3.5}}}]}], "note_on_the_runs": "A run of rough relaxations has up to four, with the time of all and the steps of the longest.", "run_times": ["rough r²SCAN relaxations of a search, in our DFT code, 7 runs (170 atoms): 68 to 543 s each on 8 vCPUs (AMD EPYC).", "rough r²SCAN bands, with their saddles and descents, in our DFT code, 39 runs (170 atoms): 132 to 1,564 s each on 8 vCPUs (AMD EPYC, Intel Xeon).", "r²SCAN saddle search and single point, in our DFT code, 5 runs (170 atoms): 209 to 758 s each on 8 vCPUs (AMD EPYC).", "single points in HSE06, DD-PBE0, HISS, with the search for lower states, in our DFT code, 8 runs (170 atoms): 37 to 54 s each on one H200.", "HSE06 saddle search and single point, in our DFT code, 4 runs (170 atoms): 33 to 44 s each on one H200.", "r²SCAN relaxation and single point, in our DFT code, 4 runs (170 atoms): 213 to 276 s each on 8 vCPUs (AMD EPYC).", "HSE06 relaxation and single point, in our DFT code, 4 runs (170 atoms): 23 to 28 s each on one H200.", "the whole cell's rough r²SCAN force constants, by finite differences, in our DFT code, 6 runs (170 atoms): 169 to 199 s each on one H200.", "the whole cell's rough r²SCAN force constants, by finite differences, in our DFT code (170 atoms): 202 s on one H100.", "single points in r²SCAN, HSE06, DD-PBE0, HISS, with the search for lower states, in our DFT code, 2 runs (170 atoms): 41 s each on one H100."]}